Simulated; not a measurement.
{"material": "Pnma YCrO₃(100) on P3₁21 Te(10-10)", "family": "junctions of semiconductors and insulators", "design": {"substrate": "Te", "film": "YCrO3", "fit": 1}, "method": "One abrupt interface between two stoichiometric slabs in vacuum, at 0 K, with the film strained to the substrate. Indices are on the axes of each space group's standard setting. Each crystal was relaxed beforehand in r²SCAN+rVV10 in VASP. The learned potential PET-MAD ranked its faces and endings, and with D3 chose the arrangement, and but for magnetic metals and some other magnets set the film's thinning and inner displacements and each slab's far face, which DFT holds as they are. r²SCAN+rVV10 in our DFT code (PAW, 480 eV, dipole correction) relaxed up to 6 Å on each side of the interface, and the same atoms of each slab alone, for up to three pairs of endings. The values are those of the pair with the highest work of separation less the cost of its two cuts, which is the potential's less what the bare slabs gain in DFT. Band edges are those of the unstrained bulk crystals in HSE06, plus any spin–orbit shift from r²SCAN in VASP, lined up by the atoms' potentials in each slab's middle, and followed to the interface along any field there.", "check_against_measurements": {"summary": "The valence offsets were compared with published measurements on 103 pairs, whatever face was measured, and the conduction offsets on 40, many of them derived from measured gaps. They were 0.91 and 0.93 eV off (root mean square). Half of the valence offsets were within 0.38 eV, but 19 missed by over 1 eV, and the worst by 3.9 eV. Sorted afterwards, those with a face that is said to be made neutral by a partly filled plane, or with a warning of a field, did no better than predicting no change, and those with a gap of over 6 eV were about 1.2 eV off. The work and the dipole are unchecked. About a fifth of the library was added after this comparison: most of its magnets, ordered alloys and semimetals, every crystal of over 24 atoms, and those with Pr, Nd or a noble gas.", "properties": {"valence offset": {"bar": "missed, with a mean error in a change of 0.92 eV, against a bar of 0.35 and 1.76 for predicting no change", "least_change_taken_as_resolved": "0.95 eV"}, "conduction offset": {"bar": "missed, with a mean error in a change of 0.70 eV, against a bar of 0.35 and 1.42 for predicting no change", "least_change_taken_as_resolved": "0.95 eV"}}}, "warnings": ["HSE06 can miss a magnet's gap by over 1 eV. It makes those of iron(III)'s and chromium(III)'s oxides too wide, and those of manganese(II)'s compounds too narrow.", "Nothing tests how far the two crystals would react in time, or whether this interface could be grown. Other faces, endings or oxygen contents can give very different values."], "substrate": {"formula": "Te", "space_group": "P3_121", "lattice_lengths_A": [4.467, 4.467, 5.95], "face": "(10-10)", "cells_in_the_ending": 1, "outer_planes_before_relaxing": "Te, Te at 1.0 Å, Te at 2.1 Å", "hse06_gap_eV": 0.41, "r2scan_rvv10_gap_without_spin_orbit_coupling_eV": 0.34, "spin_orbit_coupling_included": true, "bare_ionisation_energy_eV": 4.7, "bare_electron_affinity_eV": 4.29}, "film": {"formula": "YCrO3", "space_group": "Pnma", "lattice_lengths_A": [5.527, 7.524, 5.227], "face": "(100)", "cells_in_the_ending": 1, "outer_planes_before_relaxing": "O₂, YO at 0.8 Å, Cr₂O at 1.2 Å, Y at 1.5 Å", "on_the_relaxed_bare_face": "each element's outermost atom lies at a depth of 0.0 Å for O, 0.7 Å for Y and 0.9 Å for Cr", "space_group_note": "The group is that without the spins. The cell was relaxed in a magnetic order of lower symmetry.", "note": "The lattice lengths are the unstrained crystal's, and the bare levels the strained film's.", "hse06_gap_eV": 4.43, "r2scan_rvv10_gap_without_spin_orbit_coupling_eV": 2.53, "spin_orbit_coupling_included": false, "bare_ionisation_energy_eV": 6.57, "bare_electron_affinity_eV": 2.14}, "fit": "2 cells of YCrO₃(100) on 3 of Te(10-10), with [010] along [1-21-3], in 79.7 Å² and 194 atoms; the film is strained by +4.2% and −2.7% in the plane and −0.5% along its normal", "values": {"valence_offset_eV": -1.9, "conduction_offset_eV": 2.12, "work_of_separation_J_per_m2": 0.5, "shortest_distance_across_A": 2.5, "interface_dipole_eV": -0.03, "alignment": "straddling (type I), with the lower conduction edge in Te and the higher valence edge in Te"}, "standard_errors": {}, "definitions": {"valence_offset_eV": "The film's valence edge less the substrate's.", "conduction_offset_eV": "The film's conduction edge less the substrate's.", "work_of_separation_J_per_m2": "The energy to part the interface into two relaxed slabs, with the film still strained.", "shortest_distance_across_A": "The shortest distance between an atom of the substrate and one of the film.", "interface_dipole_eV": "How far joining raises the film's levels against the substrate's, from where a common vacuum level puts them."}, "search": ["the learned potential PET-MAD, with D3's dispersion, relaxed 32 placings, and has a work of separation of 0.49 J/m² for this one", "Te ends, before relaxing and in one cell of its face, in Te, Te at 1.0 Å, Te at 2.1 Å", "YCrO₃ ends, before relaxing and in one cell of its face, in O₂, YO at 0.8 Å, Cr₂O at 1.2 Å, Y at 1.5 Å", "the potential has no spin, and was given Ga in place of Cr"], "other_endings": [], "bonding": "shortest distance across 2.50 Å (O–Te, the film's atom first); contacts within 1.17 times their covalent radii and 0.7 Å of both atoms' shortest: Cr–Te 1.3 per nm² at 2.98 Å, Y–Te 1.3 per nm² at 3.25 Å", "magnetism": ["bulk YCrO₃ is antiferromagnetic, with 2.8 µB on Cr, which came lowest from 4 collinear starts in VASP's r²SCAN before it was relaxed, by 7 meV for each magnetic atom; longer and non-collinear orders weren't tried, and the real crystal's may differ", "in our DFT code's spheres, which differ from VASP's, its magnetic atoms nearest the interface have 2.2 to 2.3 µB on Cr, against 2.2 µB on Cr at the bare face; inside the slab they have 2.3 µB on Cr", "YCrO₃'s cells are counted as magnetic ones, and its slab's moments needn't cancel", "YCrO₃'s edges leave out spin–orbit coupling", "with spins started as in the bulk, the joined cell has 0.0 µB, and its parts 0.0"], "moments_of_the_structures_atoms_bohr_magnetons": [0.0, 0.0, 0.0, 0.0, 0.0, 0.0, 0.0, 0.0, 0.0, 0.0, -0.0, 0.0, 0.0, -0.0, 0.0, -0.0, 0.0, 0.01, 0.0, 0.0, 0.0, 0.0, 0.0, -0.0, 0.0, 0.0, 0.0, 0.0, 0.0, -0.0, 0.0, 0.0, 0.0, 0.01, -0.0, 0.0, 0.0, 0.0, 0.0, 0.0, 0.0, 0.0, 0.0, 0.0, 0.0, 0.0, -0.0, 0.0, 0.0, -0.0, 0.0, 0.01, -0.0, -0.0, -0.04, 0.04, -0.0, 0.01, 2.22, -2.22, 0.01, -0.0, -0.02, -0.01, -0.0, 0.01, -0.0, 0.01, -2.32, 2.29, 0.01, 0.0, -0.0, -0.0, -0.01, 0.0, -0.0, 0.01, 2.31, -2.34, 0.01, -0.0, -0.0, -0.0, -0.0, -0.01, -0.0, 0.01, -2.34, 2.31, 0.01, -0.0, -0.0, -0.0, -0.0, -0.0, -0.0, 0.01, 2.3, -2.34, 0.01, -0.0, -0.01, 0.0, -0.0, -0.0, 0.0, 0.0, -2.31, 2.31, 0.0, -0.0, 0.0, 0.0, 0.0, -0.0, 0.0, -0.0, 2.22, -2.27, 0.01, -0.0, -0.04, 0.04, -0.04, 0.04, -0.0, 0.01, 2.22, -2.22, 0.01, -0.0, -0.02, -0.01, -0.0, 0.01, -0.0, 0.01, -2.32, 2.29, 0.01, 0.0, -0.0, -0.0, -0.01, 0.0, -0.0, 0.01, 2.31, -2.34, 0.01, -0.0, -0.0, -0.0, -0.0, -0.01, -0.0, 0.01, -2.34, 2.31, 0.01, -0.0, -0.0, -0.0, -0.0, -0.0, -0.0, 0.01, 2.3, -2.34, 0.01, -0.0, -0.0, 0.0, 0.0, -0.0, 0.0, 0.0, -2.32, 2.31, 0.0, -0.0, -0.0, 0.01, 0.0, -0.01, -0.0, 0.0, 2.24, -2.24, -0.0, -0.0, -0.03, 0.02], "structure": {"cell_A": [[4.467, 5.95, 0.0], [-8.933, 5.95, 0.0], [0.0, 0.0, 56.0]], "symbols": "Te Te Te Te Te Te Te Te Te Te Te Te Te Te Te Te Te Te Te Te Te Te Te Te Te Te Te Te Te Te Te Te Te Te Te Te Te Te Te Te Te Te Te Te Te Te Te Te Te Te Te Te Te Te O O Y O Cr Cr O Y O O O O Y O Cr Cr O Y O O O O Y O Cr Cr O Y O O O O Y O Cr Cr O Y O O O O Y O Cr Cr O Y O O O O Y O Cr Cr O Y O O O O Y O Cr Cr O Y O O O O Y O Cr Cr O Y O O O O Y O Cr Cr O Y O O O O Y O Cr Cr O Y O O O O Y O Cr Cr O Y O O O O Y O Cr Cr O Y O O O O Y O Cr Cr O Y O O O O Y O Cr Cr O Y O O", "substrate_atoms": 54, "positions_from_the_learned_potential_A": [[-1.72, 5.84, 7.03], [-3.4, 7.85, 7.94], [-1.65, 9.83, 9.05], [-3.89, 5.94, 10.95], [-1.18, 7.93, 11.96], [-3.87, 9.92, 12.99], [-1.64, 5.95, 14.8], [-3.42, 7.93, 15.83], [-1.64, 9.92, 16.85], [-3.87, 5.95, 18.67], [-1.18, 7.93, 19.7], [-3.87, 9.92, 20.72], [-1.64, 5.95, 22.54], [-3.42, 7.93, 23.56], [-1.65, 9.9, 24.59], [-4.06, 6.11, 26.62], [-1.2, 7.8, 27.53], [-3.94, 10.1, 28.51], [-6.18, 5.84, 7.03], [1.07, 1.9, 7.94], [2.82, 3.88, 9.05], [-8.36, 5.94, 10.95], [-5.65, 7.93, 11.96], [0.59, 3.97, 12.99], [-6.11, 5.95, 14.8], [1.05, 1.98, 15.83], [2.83, 3.97, 16.85], [-8.34, 5.95, 18.67], [-5.65, 7.93, 19.7], [0.59, 3.97, 20.72], [-6.11, 5.95, 22.54], [1.05, 1.98, 23.56], [2.8, 3.98, 24.6], [-8.37, 6.03, 26.44], [-5.79, 8.07, 27.68], [0.24, 4.08, 28.51], [2.75, 5.84, 7.03], [1.07, 7.85, 7.94], [-1.65, 3.88, 9.05], [0.57, 5.94, 10.95], [-1.18, 1.98, 11.96], [-3.87, 3.97, 12.99], [2.83, 5.95, 14.8], [1.05, 7.93, 15.83], [-1.64, 3.97, 16.85], [0.59, 5.95, 18.67], [-1.18, 1.98, 19.7], [-3.87, 3.97, 20.72], [2.83, 5.95, 22.54], [1.05, 7.93, 23.56], [-1.69, 3.98, 24.59], [0.53, 5.88, 26.35], [-1.27, 1.94, 27.5], [-3.87, 3.82, 28.39], [-1.14, 7.93, 48.96], [-3.61, 4.74, 48.97], [-2.98, 6.76, 48.32], [-7.13, 5.01, 48.41], [-6.71, 6.81, 48.02], [-4.28, 9.98, 48.02], [-1.2, 5.48, 48.02], [-5.33, 3.89, 47.87], [-3.19, 8.63, 47.04], [-4.91, 6.23, 47.0], [-0.42, 7.67, 46.33], [-3.1, 4.07, 46.34], [-5.23, 8.22, 45.73], [-5.85, 4.16, 45.56], [-4.27, 5.31, 45.35], [-2.0, 8.31, 45.34], [-2.66, 6.5, 45.22], [-3.21, 2.35, 44.94], [-3.58, 8.86, 44.23], [-5.31, 6.54, 44.2], [-0.86, 8.04, 43.69], [-3.59, 4.42, 43.67], [-3.22, 6.83, 42.92], [-7.12, 4.99, 42.77], [-6.48, 6.81, 42.57], [-4.24, 9.78, 42.57], [-1.37, 5.64, 42.37], [-5.27, 3.81, 42.22], [-3.16, 8.55, 41.46], [-4.9, 6.22, 41.47], [-0.43, 7.71, 40.92], [-3.17, 4.09, 40.94], [-5.27, 8.27, 40.17], [-5.84, 4.16, 40.02], [-4.25, 5.32, 39.82], [-2.01, 8.3, 39.82], [-2.65, 6.48, 39.62], [-3.22, 2.37, 39.47], [-3.59, 8.88, 38.72], [-5.32, 6.55, 38.71], [-0.86, 8.04, 38.19], [-3.59, 4.42, 38.17], [-3.22, 6.83, 37.42], [-7.12, 4.99, 37.27], [-6.48, 6.81, 37.07], [-4.24, 9.78, 37.07], [-1.37, 5.64, 36.88], [-5.27, 3.81, 36.72], [-3.16, 8.55, 35.96], [-4.9, 6.22, 35.97], [-0.44, 7.71, 35.39], [-3.17, 4.1, 35.41], [-5.29, 8.29, 34.71], [-5.83, 4.13, 34.44], [-4.23, 5.32, 34.28], [-2.04, 8.28, 34.3], [-2.64, 6.48, 34.05], [-3.25, 2.4, 33.9], [-3.62, 8.93, 33.31], [-5.42, 6.56, 33.33], [-0.82, 7.99, 32.52], [-3.6, 4.4, 32.6], [-3.16, 6.76, 31.78], [-7.27, 5.14, 31.65], [-6.29, 6.84, 31.66], [-4.23, 9.63, 31.63], [-1.38, 5.61, 31.22], [-5.48, 3.9, 31.18], [-2.94, 8.65, 30.67], [-4.92, 6.0, 30.69], [3.33, 4.96, 48.96], [0.86, 1.77, 48.97], [1.48, 3.78, 48.32], [-2.66, 2.04, 48.41], [-2.24, 3.83, 48.02], [0.19, 7.0, 48.02], [-5.67, 8.45, 48.02], [-0.87, 0.91, 47.87], [1.28, 5.65, 47.04], [-0.44, 3.25, 47.0], [-4.89, 10.64, 46.33], [-7.57, 7.05, 46.34], [-0.77, 5.25, 45.73], [-1.38, 1.18, 45.56], [0.2, 2.33, 45.35], [2.47, 5.34, 45.34], [1.81, 3.52, 45.22], [-7.68, 5.33, 44.94], [0.88, 5.89, 44.23], [-0.85, 3.57, 44.2], [3.61, 5.06, 43.69], [0.88, 1.44, 43.67], [1.24, 3.86, 42.92], [-2.65, 2.02, 42.77], [-2.01, 3.83, 42.57], [0.22, 6.81, 42.57], [-5.84, 8.62, 42.37], [-0.8, 0.83, 42.22], [1.3, 5.58, 41.46], [-0.43, 3.25, 41.47], [-4.9, 10.68, 40.92], [-7.63, 7.06, 40.94], [-0.8, 5.3, 40.17], [-1.37, 1.18, 40.02], [0.22, 2.34, 39.82], [2.45, 5.32, 39.82], [1.81, 3.51, 39.62], [-7.69, 5.34, 39.47], [0.88, 5.91, 38.72], [-0.86, 3.58, 38.71], [3.61, 5.06, 38.19], [0.88, 1.44, 38.17], [1.24, 3.86, 37.42], [-2.65, 2.02, 37.27], [-2.01, 3.83, 37.07], [0.22, 6.81, 37.07], [-5.84, 8.62, 36.88], [-0.8, 0.83, 36.72], [1.3, 5.58, 35.96], [-0.43, 3.25, 35.97], [-4.9, 10.7, 35.4], [-7.64, 7.07, 35.42], [-0.81, 5.31, 34.71], [-1.38, 1.18, 34.47], [0.22, 2.34, 34.28], [2.45, 5.33, 34.31], [1.83, 3.51, 34.1], [-7.7, 5.38, 33.91], [0.85, 5.93, 33.29], [-0.9, 3.61, 33.29], [3.58, 5.05, 32.55], [0.86, 1.45, 32.6], [1.33, 3.82, 31.87], [-2.7, 2.12, 31.64], [-1.8, 3.82, 31.64], [0.23, 6.63, 31.6], [-5.85, 8.64, 31.29], [-1.0, 0.83, 31.09], [1.5, 5.68, 30.62], [-0.38, 2.96, 30.65]], "relaxed_positions_A": [[-1.72, 5.84, 7.03], [-3.4, 7.85, 7.94], [-1.65, 9.83, 9.05], [-3.89, 5.94, 10.95], [-1.18, 7.93, 11.96], [-3.87, 9.92, 12.99], [-1.64, 5.95, 14.8], [-3.42, 7.93, 15.83], [-1.64, 9.92, 16.85], [-3.87, 5.95, 18.67], [-1.18, 7.93, 19.7], [-3.87, 9.92, 20.72], [-1.64, 5.95, 22.54], [-3.42, 7.93, 23.56], [-1.62, 9.91, 24.56], [-4.03, 6.04, 26.61], [-1.24, 7.71, 27.41], [-3.93, 9.93, 28.49], [-6.18, 5.84, 7.03], [1.07, 1.9, 7.94], [2.82, 3.88, 9.05], [-8.36, 5.94, 10.95], [-5.65, 7.93, 11.96], [0.59, 3.97, 12.99], [-6.11, 5.95, 14.8], [1.05, 1.98, 15.83], [2.83, 3.97, 16.85], [-8.34, 5.95, 18.67], [-5.65, 7.93, 19.7], [0.59, 3.97, 20.72], [-6.11, 5.95, 22.54], [1.05, 1.98, 23.56], [2.83, 3.98, 24.57], [-8.33, 5.96, 26.49], [-5.92, 7.95, 27.59], [0.25, 4.05, 28.41], [2.75, 5.84, 7.03], [1.07, 7.85, 7.94], [-1.65, 3.88, 9.05], [0.57, 5.94, 10.95], [-1.18, 1.98, 11.96], [-3.87, 3.97, 12.99], [2.83, 5.95, 14.8], [1.05, 7.93, 15.83], [-1.64, 3.97, 16.85], [0.59, 5.95, 18.67], [-1.18, 1.98, 19.7], [-3.87, 3.97, 20.72], [2.83, 5.95, 22.54], [1.05, 7.93, 23.56], [-1.66, 4.0, 24.57], [0.59, 5.85, 26.26], [-1.3, 1.91, 27.39], [-3.87, 3.78, 28.34], [-1.14, 7.96, 48.78], [-3.61, 4.77, 48.79], [-2.99, 6.79, 48.14], [-7.13, 5.05, 48.23], [-6.72, 6.84, 47.84], [-4.28, 10.01, 47.84], [-1.21, 5.51, 47.84], [-5.34, 3.92, 47.69], [-3.19, 8.66, 46.86], [-4.91, 6.26, 46.82], [-0.43, 7.7, 46.15], [-3.11, 4.11, 46.16], [-5.24, 8.25, 45.55], [-5.86, 4.19, 45.38], [-4.27, 5.34, 45.17], [-2.0, 8.34, 45.16], [-2.66, 6.53, 45.04], [-3.22, 2.38, 44.76], [-3.59, 8.89, 44.05], [-5.32, 6.57, 44.02], [-0.87, 8.07, 43.51], [-3.6, 4.45, 43.49], [-3.23, 6.86, 42.74], [-7.13, 5.03, 42.59], [-6.48, 6.84, 42.39], [-4.25, 9.81, 42.39], [-1.38, 5.68, 42.19], [-5.27, 3.84, 42.04], [-3.17, 8.58, 41.28], [-4.91, 6.25, 41.29], [-0.44, 7.74, 40.74], [-3.17, 4.12, 40.76], [-5.27, 8.3, 39.99], [-5.85, 4.19, 39.84], [-4.25, 5.35, 39.64], [-2.02, 8.33, 39.64], [-2.66, 6.51, 39.44], [-3.23, 2.4, 39.29], [-3.6, 8.91, 38.54], [-5.33, 6.58, 38.53], [-0.87, 8.07, 38.01], [-3.6, 4.45, 37.99], [-3.23, 6.86, 37.24], [-7.13, 5.03, 37.09], [-6.48, 6.84, 36.89], [-4.25, 9.81, 36.89], [-1.38, 5.68, 36.7], [-5.27, 3.84, 36.54], [-3.17, 8.58, 35.78], [-4.91, 6.25, 35.79], [-0.45, 7.74, 35.25], [-3.16, 4.12, 35.27], [-5.29, 8.32, 34.52], [-5.83, 4.19, 34.3], [-4.24, 5.34, 34.14], [-2.02, 8.31, 34.14], [-2.68, 6.49, 33.93], [-3.25, 2.41, 33.8], [-3.6, 8.96, 33.12], [-5.44, 6.56, 33.15], [-0.85, 8.01, 32.53], [-3.56, 4.4, 32.49], [-3.13, 6.76, 31.67], [-7.23, 5.09, 31.56], [-6.3, 6.82, 31.49], [-4.18, 9.68, 31.44], [-1.3, 5.62, 31.17], [-5.45, 3.9, 31.18], [-2.84, 8.62, 30.54], [-4.89, 5.98, 30.58], [3.32, 4.99, 48.78], [0.85, 1.8, 48.79], [1.48, 3.82, 48.14], [-2.67, 2.07, 48.23], [-2.25, 3.86, 47.84], [0.18, 7.03, 47.84], [-5.67, 8.48, 47.84], [-0.88, 0.94, 47.69], [1.27, 5.68, 46.86], [-0.45, 3.28, 46.82], [-4.9, 10.68, 46.15], [-7.58, 7.08, 46.16], [-0.77, 5.28, 45.55], [-1.39, 1.22, 45.38], [0.19, 2.36, 45.17], [2.46, 5.37, 45.16], [1.8, 3.55, 45.04], [-7.69, 5.36, 44.76], [0.88, 5.92, 44.05], [-0.85, 3.6, 44.02], [3.6, 5.1, 43.51], [0.87, 1.48, 43.49], [1.24, 3.89, 42.74], [-2.66, 2.05, 42.59], [-2.02, 3.86, 42.39], [0.22, 6.84, 42.39], [-5.84, 8.65, 42.19], [-0.81, 0.86, 42.04], [1.3, 5.61, 41.28], [-0.44, 3.28, 41.29], [-4.91, 10.71, 40.74], [-7.64, 7.1, 40.76], [-0.81, 5.33, 39.99], [-1.38, 1.21, 39.84], [0.21, 2.38, 39.64], [2.45, 5.35, 39.64], [1.81, 3.54, 39.44], [-7.7, 5.38, 39.29], [0.87, 5.94, 38.54], [-0.86, 3.61, 38.53], [3.6, 5.1, 38.01], [0.87, 1.48, 37.99], [1.24, 3.89, 37.24], [-2.66, 2.05, 37.09], [-2.02, 3.86, 36.89], [0.22, 6.84, 36.89], [-5.84, 8.65, 36.7], [-0.81, 0.86, 36.54], [1.3, 5.61, 35.78], [-0.44, 3.28, 35.79], [-4.92, 10.72, 35.25], [-7.64, 7.1, 35.28], [-0.84, 5.34, 34.53], [-1.38, 1.22, 34.32], [0.21, 2.36, 34.14], [2.45, 5.34, 34.15], [1.8, 3.51, 33.96], [-7.71, 5.4, 33.79], [0.86, 5.95, 33.12], [-0.93, 3.6, 33.11], [3.58, 5.06, 32.51], [0.86, 1.45, 32.49], [1.36, 3.79, 31.75], [-2.73, 2.06, 31.57], [-1.85, 3.82, 31.49], [0.29, 6.66, 31.46], [-5.75, 8.61, 31.23], [-1.01, 0.84, 31.06], [1.57, 5.63, 30.5], [-0.39, 2.96, 30.56]], "largest_force_eV_per_A": 0.055}, "run_times": ["structure search with the learned potential PET-MAD and D3 (194 atoms): 651 s on 16 vCPUs (AMD EPYC).", "r²SCAN+rVV10 potentials and edges of a bulk crystal in our DFT code, 2 runs (3 to 20 atoms): 4 to 12 s each on 16 vCPUs (AMD EPYC).", "HSE06 band edges of a bulk crystal in our DFT code, 2 runs (3 to 20 atoms): 7 to 19 s each on 16 vCPUs (AMD EPYC).", "r²SCAN+rVV10 relaxation of a slab in our DFT code, 3 runs (54 to 194 atoms): 69 to 3,319 s each on 16 vCPUs (AMD EPYC, Intel Xeon).", "r²SCAN+rVV10 single point of a slab in our DFT code (194 atoms): 462 s on 60 vCPUs (AMD EPYC).", "r²SCAN+rVV10 single point of a slab in our DFT code, 2 runs (54 to 140 atoms): 64 to 193 s each on 16 vCPUs (Intel Xeon)."]}